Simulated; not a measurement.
{"formula": "Sr5Ga2N4", "space_group": "Cmce", "property": "band gap", "method": {"name": "HSE06, without phonons or spin–orbit coupling", "program": "dft", "known_error": "In our tests HSE06 gave no result for about one crystal in 500."}, "notes": ["The remaining notes are on the crystal's structure and ground state.", "r²SCAN can give a metal moments that are too large, or that the real one lacks, and can choose the wrong order."], "caution": "The crystal's structure or ground state is in some doubt; see the notes after the results.", "values": {"band_gap_eV": null}, "structure": {"cell": {"a": 5.242, "b": 11.607, "c": 15.233}, "sites": [["Sr", "4a", 0, 0, 0], ["Sr", "8f", 0, 0.1091, 0.3263], ["Sr", "8f", 0, 0.2271, 0.5838], ["Ga", "8f", 0, 0.0943, 0.8131], ["N", "8f", 0, 0.0712, 0.1588], ["N", "8f", 0, 0.1942, 0.9158]], "relaxed_in": "r²SCAN", "starting_structure": "a guess, made by putting other elements into another crystal's structure, and relaxing or resizing it with learned potentials"}, "ground_state": {"method": "r²SCAN", "program": "dft", "energy_above_hull_meV_per_atom": 29, "band_gap_eV": 0.0, "magnetic_order": "ferromagnetic", "kind_of_order_is_decided_in_this_method": false}, "notes_on_the_results": {"notes": ["HSE06 gave no result. The electrons did not reach self-consistency.", "The remaining notes are on the crystal's structure and ground state.", "The magnetic order is undecided, since no order with opposed spins was tried."]}, "run_times": {"this_property": ["HSE06 single point with band energies, with its SCF unconverged, 2 runs (22 atoms, 30 k-points, bands at 12 k-points, spin-polarised): 96 s to 2.7 min each on 32 vCPUs (AMD EPYC)."]}}